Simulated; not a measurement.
{"series": "Ordered monolayers: R–C≡CH → RCC* + ½ H₂; bare RuAl(110); 5.32 molecules per nm²", "what_changes": "the tail", "about": "These values are gathered from the members' own records, and the series may have further members that aren't given here. A pair of members is compared in the methods that have both. The methods disagree on it if two put it in opposite orders, each by more than any stated margin, and it's otherwise too close to tell if one is within that margin. Signs are counted likewise. A percentage is null where the mean size is within the margin. Agreement between methods doesn't show that they're right.", "quantities": [{"quantity": "the energy of the equation, per molecule, in eV", "methods_and_checks": ["Plane-wave PAW DFT in VASP 6.6.1, at 0 K with no vibrations. rev-vdW-DF2 relaxed the structures, and r²SCAN+rVV10, optB88-vdW and BEEF-vdW are single points on those. These calculations missed our marks against measured monolayers, as their changes of work function are off by 69 to 87%, mostly too negative, and their energies are unchecked. A second, harder search of 55 random layers found a packing over 0.1 eV lower for 3 of them, by up to 0.3 eV (16%). It moved their changes of work function, which depend strongly on the packing, by about 0.14 eV (12%) on average, and by up to 1.6 eV."], "members": [{"member": "R = butyl", "rev-vdW-DF2": -2.36, "r²SCAN+rVV10": -2.53, "optB88-vdW": -2.33, "BEEF-vdW": -1.85}, {"member": "R = octyl", "rev-vdW-DF2": -2.7, "r²SCAN+rVV10": -2.87, "optB88-vdW": -2.81, "BEEF-vdW": -2.19}, {"member": "R = dodecyl", "rev-vdW-DF2": -2.93, "r²SCAN+rVV10": -3.13, "optB88-vdW": -3.19, "BEEF-vdW": -2.13}, {"member": "R = octadecyl", "rev-vdW-DF2": -3.53, "r²SCAN+rVV10": -3.72, "optB88-vdW": -4.0, "BEEF-vdW": -2.66}], "agreement": {"margin": 0.1, "all methods": {"on_each_member's_sign": {"agree": 4, "disagree": 0}, "on_each_pair's_order": {"agree": 5, "disagree": 0, "too_close_to_tell": 1}}, "r²SCAN+rVV10 against rev-vdW-DF2": {"on_each_member's_sign": {"agree": 4, "disagree": 0}, "on_each_pair's_order": {"agree": 6, "disagree": 0}, "mean_difference": -0.182, "mean_absolute_difference_as_percent_of_the_mean_size": 6.3, "mean_absolute_difference_in_changes_between_members_as_percent_of_their_mean_size": 2.9}, "optB88-vdW against rev-vdW-DF2": {"on_each_member's_sign": {"agree": 4, "disagree": 0}, "on_each_pair's_order": {"agree": 6, "disagree": 0}, "mean_difference": -0.203, "mean_absolute_difference_as_percent_of_the_mean_size": 7.6, "mean_absolute_difference_in_changes_between_members_as_percent_of_their_mean_size": 44.1}, "BEEF-vdW against rev-vdW-DF2": {"on_each_member's_sign": {"agree": 4, "disagree": 0}, "on_each_pair's_order": {"agree": 5, "disagree": 0, "too_close_to_tell": 1}, "mean_difference": 0.672, "mean_absolute_difference_as_percent_of_the_mean_size": 23.4, "mean_absolute_difference_in_changes_between_members_as_percent_of_their_mean_size": 36.6}}}, {"quantity": "the change of work function, in eV", "methods_and_checks": ["Plane-wave PAW DFT in VASP 6.6.1, at 0 K with no vibrations. rev-vdW-DF2 relaxed the structures, and r²SCAN+rVV10, optB88-vdW and BEEF-vdW are single points on those. These calculations missed our marks against measured monolayers, as their changes of work function are off by 69 to 87%, mostly too negative, and their energies are unchecked. A second, harder search of 55 random layers found a packing over 0.1 eV lower for 3 of them, by up to 0.3 eV (16%). It moved their changes of work function, which depend strongly on the packing, by about 0.14 eV (12%) on average, and by up to 1.6 eV."], "members": [{"member": "R = butyl", "rev-vdW-DF2": -1.31, "r²SCAN+rVV10": -1.36, "optB88-vdW": -1.26, "BEEF-vdW": -1.19}, {"member": "R = octyl", "rev-vdW-DF2": -1.31, "r²SCAN+rVV10": -1.36, "optB88-vdW": -1.26, "BEEF-vdW": -1.19}, {"member": "R = dodecyl", "rev-vdW-DF2": -1.26, "r²SCAN+rVV10": -1.3, "optB88-vdW": -1.2, "BEEF-vdW": -1.14}, {"member": "R = octadecyl", "rev-vdW-DF2": -1.23, "r²SCAN+rVV10": -1.27, "optB88-vdW": -1.18, "BEEF-vdW": -1.12}], "agreement": {"margin": 0.3, "all methods": {"on_each_member's_sign": {"agree": 4, "disagree": 0}, "on_each_pair's_order": {"agree": 0, "disagree": 0, "too_close_to_tell": 6}}, "r²SCAN+rVV10 against rev-vdW-DF2": {"on_each_member's_sign": {"agree": 4, "disagree": 0}, "on_each_pair's_order": {"agree": 0, "disagree": 0, "too_close_to_tell": 6}, "mean_difference": -0.045, "mean_absolute_difference_as_percent_of_the_mean_size": 3.5, "mean_absolute_difference_in_changes_between_members_as_percent_of_their_mean_size": null}, "optB88-vdW against rev-vdW-DF2": {"on_each_member's_sign": {"agree": 4, "disagree": 0}, "on_each_pair's_order": {"agree": 0, "disagree": 0, "too_close_to_tell": 6}, "mean_difference": 0.0525, "mean_absolute_difference_as_percent_of_the_mean_size": 4.1, "mean_absolute_difference_in_changes_between_members_as_percent_of_their_mean_size": null}, "BEEF-vdW against rev-vdW-DF2": {"on_each_member's_sign": {"agree": 4, "disagree": 0}, "on_each_pair's_order": {"agree": 0, "disagree": 0, "too_close_to_tell": 6}, "mean_difference": 0.118, "mean_absolute_difference_as_percent_of_the_mean_size": 9.2, "mean_absolute_difference_in_changes_between_members_as_percent_of_their_mean_size": null}}}]}